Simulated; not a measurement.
{"material": "C2/m Ga₂O₃(100) on Fm-3m SrS(100)", "family": "junctions of semiconductors and insulators", "design": {"substrate": "SrS", "film": "Ga2O3", "fit": 1}, "method": "One abrupt interface between two stoichiometric slabs in vacuum, at 0 K, with the film strained to the substrate. Indices are on the axes of each space group's standard setting. Each crystal was relaxed beforehand in r²SCAN+rVV10 in VASP. The learned potential PET-MAD ranked its faces and endings, and with D3 chose the arrangement, and but for magnetic metals and some other magnets set the film's thinning and inner displacements and each slab's far face, which DFT holds as they are. r²SCAN+rVV10 in our DFT code (PAW, 480 eV, dipole correction) relaxed up to 6 Å on each side of the interface, and the same atoms of each slab alone, for up to three pairs of endings. The values are those of the pair with the highest work of separation less the cost of its two cuts, which is the potential's less what the bare slabs gain in DFT. Band edges are those of the unstrained bulk crystals in HSE06, plus any spin–orbit shift from r²SCAN in VASP, lined up by the atoms' potentials in each slab's middle, and followed to the interface along any field there.", "check_against_measurements": {"summary": "The valence offsets were compared with published measurements on 103 pairs, whatever face was measured, and the conduction offsets on 40, many of them derived from measured gaps. They were 0.91 and 0.93 eV off (root mean square). Half of the valence offsets were within 0.38 eV, but 19 missed by over 1 eV, and the worst by 3.9 eV. Sorted afterwards, those with a face that is said to be made neutral by a partly filled plane, or with a warning of a field, did no better than predicting no change, and those with a gap of over 6 eV were about 1.2 eV off. The work and the dipole are unchecked. About a fifth of the library was added after this comparison: most of its magnets, ordered alloys and semimetals, every crystal of over 24 atoms, and those with Pr, Nd or a noble gas.", "properties": {"valence offset": {"bar": "missed, with a mean error in a change of 0.92 eV, against a bar of 0.35 and 1.76 for predicting no change", "least_change_taken_as_resolved": "0.95 eV"}, "conduction offset": {"bar": "missed, with a mean error in a change of 0.70 eV, against a bar of 0.35 and 1.42 for predicting no change", "least_change_taken_as_resolved": "0.95 eV"}}}, "known_limit": "Our DFT code often warns that a k-mesh, which is shifted off Γ, lacks the crystal's symmetry. For 107 bulk crystals with that warning, the HSE06 gaps were within 0.1 eV of VASP's. Its effect on the slabs is untested.", "warnings": ["Nothing tests how far the two crystals would react in time, or whether this interface could be grown. Other faces, endings or oxygen contents can give very different values."], "substrate": {"formula": "SrS", "space_group": "Fm-3m", "lattice_lengths_A": [6.025, 6.025, 6.025], "face": "(100)", "cells_in_the_ending": 1, "outer_planes_before_relaxing": "SrS, SrS at 3.0 Å", "on_the_relaxed_bare_face": "each element's outermost atom lies at a depth of 0.0 Å for S and 0.0 Å for Sr", "hse06_gap_eV": 3.42, "r2scan_rvv10_gap_without_spin_orbit_coupling_eV": 2.86, "spin_orbit_coupling_included": true, "bare_ionisation_energy_eV": 5.1, "bare_electron_affinity_eV": 1.68}, "film": {"formula": "Ga2O3", "space_group": "C2/m", "lattice_lengths_A": [12.235, 3.04, 5.807], "face": "(100)", "cells_in_the_ending": 1, "outer_planes_before_relaxing": "GaO₂, Ga at 1.0 Å, O₂ at 2.1 Å", "on_the_relaxed_bare_face": "each element's outermost atom lies at a depth of 0.0 Å for O and 0.3 Å for Ga", "note": "The lattice lengths are the unstrained crystal's, and the bare levels the strained film's.", "hse06_gap_eV": 4.17, "r2scan_rvv10_gap_without_spin_orbit_coupling_eV": 2.97, "spin_orbit_coupling_included": true, "bare_ionisation_energy_eV": 8.13, "bare_electron_affinity_eV": 3.96}, "fit": "2 cells of Ga₂O₃(100) on 2 of SrS(100), with [010] along [001], in 36.3 Å² and 104 atoms; the film is strained by +3.8% and −0.9% in the plane and −1.5% along its normal", "values": {"valence_offset_eV": -2.05, "conduction_offset_eV": -1.3, "work_of_separation_J_per_m2": 0.5, "shortest_distance_across_A": 2.6, "interface_dipole_eV": 0.98, "alignment": "staggered (type II), with the lower conduction edge in Ga₂O₃ and the higher valence edge in SrS"}, "standard_errors": {}, "definitions": {"valence_offset_eV": "The film's valence edge less the substrate's.", "conduction_offset_eV": "The film's conduction edge less the substrate's.", "work_of_separation_J_per_m2": "The energy to part the interface into two relaxed slabs, with the film still strained.", "shortest_distance_across_A": "The shortest distance between an atom of the substrate and one of the film.", "interface_dipole_eV": "How far joining raises the film's levels against the substrate's, from where a common vacuum level puts them."}, "search": ["the learned potential PET-MAD, with D3's dispersion, relaxed 32 placings, and has a work of separation of 0.55 J/m² for this one", "SrS ends, before relaxing and in one cell of its face, in SrS, SrS at 3.0 Å", "Ga₂O₃ ends, before relaxing and in one cell of its face, in GaO₂, Ga at 1.0 Å, O₂ at 2.1 Å"], "other_endings": [], "bonding": "shortest distance across 2.60 Å (Ga–S, the film's atom first); contacts within 1.17 times their covalent radii and 0.7 Å of both atoms' shortest: Ga–S 2.8 per nm² at 2.60 Å, Ga–Sr 2.8 per nm² at 3.13 Å", "structure": {"cell_A": [[4.26, 4.26, 0.0], [-4.26, 4.26, 0.0], [0.0, 0.0, 53.76]], "symbols": "Sr S Sr S Sr S Sr S Sr S Sr S Sr S Sr S Sr S Sr S Sr S Sr S O O Ga Ga O O Ga Ga O O O O Ga Ga O O Ga Ga O O O O Ga Ga O O Ga Ga O O O O Ga Ga O O Ga Ga O O O O Ga Ga O O Ga Ga O O O O Ga Ga O O Ga Ga O O O O Ga Ga O O Ga Ga O O O O Ga Ga O O Ga Ga O O", "substrate_atoms": 24, "positions_from_the_learned_potential_A": [[-2.13, 6.39, 7.31], [0.0, 4.26, 7.26], [-4.26, 4.26, 10.25], [2.13, 2.13, 10.27], [2.13, 2.13, 13.27], [0.0, 0.0, 13.27], [0.0, 0.0, 16.29], [-2.13, 6.39, 16.29], [-2.13, 6.39, 19.33], [-0.0, 0.0, 19.26], [4.24, 4.26, 22.25], [-2.11, 6.4, 22.33], [-2.13, 2.13, 7.31], [-4.26, 4.26, 7.26], [0.0, 4.26, 10.25], [-2.13, 2.13, 10.27], [-2.13, 2.13, 13.27], [0.0, 4.26, 13.27], [0.0, 4.26, 16.29], [2.13, 6.39, 16.29], [2.13, 6.39, 19.3], [-0.0, 4.26, 19.29], [-0.02, 4.25, 22.39], [2.12, 6.39, 22.16], [-0.06, 0.3, 46.5], [-1.88, 2.12, 46.47], [0.1, 2.27, 46.22], [-3.11, 3.34, 45.69], [-2.05, 4.42, 44.62], [0.12, 2.25, 44.33], [-0.98, 1.21, 43.31], [0.17, 6.46, 42.68], [-2.16, 2.4, 42.54], [-4.05, 4.28, 42.48], [-2.1, 4.46, 40.68], [2.38, 4.27, 40.59], [0.07, 0.19, 40.52], [-0.93, 3.3, 39.76], [-2.03, 2.27, 38.71], [-4.1, 4.34, 38.6], [-3.07, 5.44, 37.55], [-1.94, 2.16, 36.8], [0.01, 2.35, 36.72], [-1.9, 4.29, 36.63], [-2.1, 2.33, 34.83], [-4.01, 4.26, 34.74], [-2.06, 4.45, 34.67], [-0.93, 1.17, 33.91], [0.1, 2.27, 32.86], [-1.96, 4.34, 32.75], [-3.06, 3.31, 31.7], [2.33, 4.29, 30.95], [0.01, 0.21, 30.87], [-1.89, 2.15, 30.78], [0.05, 2.34, 28.97], [0.28, 6.34, 28.91], [-2.05, 2.29, 28.82], [-2.99, 5.44, 28.15], [-4.12, 4.37, 27.18], [-1.96, 2.19, 26.87], [-0.91, 3.26, 25.84], [-4.09, 4.34, 25.36], [-2.12, 4.45, 24.96], [0.27, 2.05, 24.95], [2.07, 2.43, 46.5], [0.25, 4.25, 46.47], [2.23, 4.4, 46.22], [-0.98, 5.47, 45.69], [0.08, 6.55, 44.62], [2.25, 4.38, 44.33], [1.15, 3.34, 43.31], [-1.96, 4.33, 42.68], [-0.03, 4.53, 42.54], [-1.92, 6.41, 42.48], [0.03, 6.59, 40.68], [0.25, 2.14, 40.59], [2.2, 2.32, 40.52], [1.2, 5.43, 39.76], [0.1, 4.4, 38.71], [-1.97, 6.47, 38.6], [-0.94, 7.57, 37.55], [0.19, 4.29, 36.8], [2.14, 4.48, 36.72], [0.23, 6.42, 36.63], [0.03, 4.46, 34.83], [-1.88, 6.39, 34.74], [0.07, 6.58, 34.67], [1.2, 3.3, 33.91], [2.23, 4.4, 32.86], [0.17, 6.47, 32.75], [-0.93, 5.44, 31.7], [0.2, 2.16, 30.95], [2.14, 2.34, 30.87], [0.24, 4.28, 30.78], [2.16, 4.45, 28.98], [-1.83, 4.23, 28.89], [0.1, 4.41, 28.81], [-0.93, 7.5, 28.14], [-1.99, 6.5, 27.02], [0.19, 4.33, 26.83], [1.25, 5.42, 25.79], [-1.98, 6.47, 25.04], [0.04, 6.64, 24.95], [2.47, 4.22, 24.93]], "relaxed_positions_A": [[-2.13, 6.39, 7.31], [0.0, 4.26, 7.26], [-4.26, 4.26, 10.25], [2.13, 2.13, 10.27], [2.13, 2.13, 13.27], [0.0, 0.0, 13.27], [0.0, 0.0, 16.29], [-2.13, 6.39, 16.29], [-2.12, 6.4, 19.31], [0.01, 0.01, 19.28], [4.26, 4.28, 22.22], [-2.09, 6.41, 22.38], [-2.13, 2.13, 7.31], [-4.26, 4.26, 7.26], [0.0, 4.26, 10.25], [-2.13, 2.13, 10.27], [-2.13, 2.13, 13.27], [0.0, 4.26, 13.27], [0.0, 4.26, 16.29], [2.13, 6.39, 16.29], [2.14, 6.4, 19.28], [0.01, 4.26, 19.32], [0.01, 4.26, 22.35], [2.14, 6.4, 22.17], [-0.07, 0.29, 46.47], [-1.89, 2.11, 46.44], [0.08, 2.26, 46.19], [-3.12, 3.33, 45.66], [-2.06, 4.4, 44.59], [0.11, 2.24, 44.3], [-0.99, 1.2, 43.28], [0.15, 6.45, 42.65], [-2.17, 2.38, 42.51], [-4.06, 4.27, 42.45], [-2.11, 4.45, 40.65], [2.37, 4.25, 40.56], [0.05, 0.18, 40.49], [-0.95, 3.29, 39.73], [-2.05, 2.26, 38.68], [-4.11, 4.33, 38.57], [-3.08, 5.43, 37.52], [-1.95, 2.15, 36.77], [-0.0, 2.34, 36.69], [-1.91, 4.27, 36.6], [-2.11, 2.31, 34.8], [-4.02, 4.25, 34.71], [-2.07, 4.43, 34.64], [-0.94, 1.15, 33.88], [0.09, 2.25, 32.83], [-1.97, 4.32, 32.72], [-3.08, 3.3, 31.67], [2.31, 4.27, 30.92], [0.0, 0.2, 30.84], [-1.9, 2.14, 30.75], [0.04, 2.33, 28.95], [0.26, 6.33, 28.9], [-2.06, 2.28, 28.79], [-3.0, 5.43, 28.11], [-4.13, 4.35, 27.17], [-1.97, 2.18, 26.87], [-0.92, 3.25, 25.81], [-4.1, 4.33, 25.35], [-2.14, 4.44, 24.97], [0.26, 2.03, 24.96], [2.06, 2.42, 46.47], [0.24, 4.24, 46.44], [2.21, 4.39, 46.19], [-0.99, 5.46, 45.66], [0.07, 6.53, 44.59], [2.24, 4.37, 44.3], [1.14, 3.33, 43.28], [-1.98, 4.32, 42.65], [-0.04, 4.51, 42.51], [-1.93, 6.4, 42.45], [0.02, 6.58, 40.65], [0.24, 2.12, 40.56], [2.18, 2.31, 40.49], [1.18, 5.42, 39.73], [0.08, 4.39, 38.68], [-1.98, 6.46, 38.57], [-0.95, 7.56, 37.52], [0.18, 4.28, 36.77], [2.13, 4.47, 36.69], [0.22, 6.4, 36.6], [0.02, 4.44, 34.8], [-1.89, 6.38, 34.71], [0.06, 6.56, 34.64], [1.19, 3.28, 33.88], [2.22, 4.38, 32.83], [0.16, 6.45, 32.72], [-0.95, 5.43, 31.67], [0.18, 2.14, 30.92], [2.13, 2.33, 30.84], [0.23, 4.27, 30.75], [2.15, 4.44, 28.96], [-1.84, 4.22, 28.89], [0.09, 4.4, 28.77], [-0.95, 7.49, 28.11], [-2.0, 6.48, 27.0], [0.17, 4.32, 26.82], [1.24, 5.41, 25.77], [-1.99, 6.46, 24.97], [0.03, 6.63, 24.96], [2.46, 4.21, 24.94]], "largest_force_eV_per_A": 0.041}, "run_times": ["structure search with the learned potential PET-MAD and D3 (104 atoms): 293 s on 16 vCPUs (AMD EPYC).", "r²SCAN+rVV10 potentials and edges of a bulk crystal in our DFT code, 2 runs (2 to 10 atoms): 4 to 6 s each on 16 vCPUs (AMD EPYC).", "HSE06 band edges of a bulk crystal in our DFT code, 2 runs (2 to 10 atoms): 4 to 10 s each on 16 vCPUs (AMD EPYC).", "r²SCAN+rVV10 relaxation of a slab in our DFT code, 3 runs (24 to 104 atoms): 28 to 595 s each on 16 vCPUs (AMD EPYC).", "r²SCAN+rVV10 single point of a slab in our DFT code, 3 runs (24 to 104 atoms): 15 to 96 s each on 16 vCPUs (AMD EPYC, Intel Xeon)."]}